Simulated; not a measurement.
{"reaction": "ZnCl2 + SiH2 → Zn(SiH2Cl)Cl", "what": "Insertion in the gas: SiH2 inserts into the Zn–Cl bond.", "about": "One reaction of two uncharged molecules in the gas. The first is a precursor for atomic layer or chemical vapour deposition, a fragment of one or the product of its earlier exchanges, and the other a co-reactant, etchant, by-product or radical that it may meet. Such reactions run where doses overlap, and are only analogues of those on a surface. The reaction was listed by rule, so the same pair may react faster in another way, and its molecules may never have been made. Each is taken as a monomer, though some, such as BH3 and many of Al's, dimerise. Formulas show which atoms are joined, and no multiple bonds.", "method": {"program": "PySCF 2.15.1, in Gaussian basis sets with density fitting. Elements beyond Kr have scalar-relativistic core potentials, and lighter ones no relativity.", "search": "The learned potential OrbMol-v2 searched each molecule's shapes, conformers and spins. It sought the path from random guesses with the bonds half made, and by drawing the free molecules together, and followed each saddle down on both sides. Isomers of one complex are taken to interconvert freely.", "structures": "The lowest few forms of each molecule and the lowest path's saddles were relaxed in ωB97X-D3(BJ), in def2-TZVP with def2-SVP on C and H. So were that path's intermediates, and the reactants' complex and the deepest one where the potential binds them by over 34 kJ/mol, in one whole spin. That functional also gave the harmonic vibrations (by finite differences), the dipoles, the Mayer bond orders and the Hirshfeld charges, whose free atoms are spherical, spin-restricted Hartree–Fock ones.", "energies": "Single points on those structures in def2-TZVPD, with no counterpoise correction. ωB97M-V is the main method, and each molecule has the spin that is lowest in it. Open shells are unrestricted, and so is a singlet saddle, pair's complex or molecule with a partly filled d shell, where ωB97X-D3(BJ) finds that lower. Those states were tested for stability only in that functional, from which the others start. The d⁰ molecules of Cr, Ru and Os were tested too, unless a doubt says otherwise, but are taken as open shells only where all four functionals prefer that by 8 kJ/mol or more, since exact exchange favours it. Other singlet molecules are restricted and untested. r²SCAN has no exact exchange, and usually puts barriers too low. Spin–orbit coupling is left out, but for the levels of free O, OH and halogen atoms, which are from separate first-order PBE0 runs in our DFT code.", "CCSD(T)": "On restricted Hartree–Fock orbitals with a frozen core, in def2-TZVPP, plus MP2's change on going to def2-QZVPP. It isn't extrapolated to a complete basis. Transition metals' outer s and p shells, and the d shells of Ga to Br and In to I, are correlated in these valence bases with no counterpoise correction, which overbinds their saddles and complexes (by up to 26 kJ/mol, or 39%, in a few tests in MP2).", "thermal_terms": "Ideal gases at 1 bar, of rigid rotors with unscaled harmonic vibrations, each in one conformer. The entropy of modes under about 100 cm⁻¹ is damped by Grimme's formula. All the methods share these terms.", "rates": "Transition-state theory from the free reactants over each saddle, with Eckart's tunnelling. That is in series with their meeting, as hard spheres 5 Å across, and with the products' parting, by detailed balance with such a meeting (or for a single product, with its falling apart at kT/h). They're forward rates, in the limit of high pressure, with any complex in a steady state. An error of 10 kJ/mol changes one eightfold at 300 °C. The shared entropies' error can be tenfold too, and isn't in the spread."}, "known_errors": ["Against measurements on small molecules, ωB97M-V missed three of our five marks. Its reaction enthalpies are off by 7 kJ/mol on average (8%) in 27 cases with no transition metal, which passed, and by 20 (24%) in 14 with one, which missed. Its 16 rates of abstraction are off threefold on average, which passed. Its 12 other rates are off twentyfold, and their changes between like cases by 106%, which missed. The worst are its only two of transition metals: Ti(NMe2)4 with NH3 is ten million times too slow, for no known reason, and Fe(CO)4 with H2, which changes spin, 20,000 times too fast. Its 20 activation energies are off by 7 kJ/mol (42%), which missed. In that order CCSD(T), which lacks that Ti case, is off by 6%, 16%, elevenfold, eightfold and 21%. Four more cases have no calculated rate. Nearly all the rates are of silanes and germanes, and none is of Mo, W, Ru, Rh or Ir, nor of an exchange between centres, a silylation, an addition to an oxo or a transfer of O.", "In 47 random cases with a rate, most of them small, a separate search from other random starts gave one over ten times higher in 1 (2%), by 300,000 times, and over ten times lower in 2.", "DFT refines only the potential's lowest saddle for a stage, unless that fails. "], "molecules": {"ZnCl2": {"spin": "singlet", "reacting_bonds": ["Zn–Cl 2.08 Å, order 1.10"], "charges_e": ["Zn +0.56"], "dipole_D": 0.03, "symmetry_number": 2}, "SiH2": {"spin": "singlet", "dipole_D": 0.27, "symmetry_number": 2}, "Zn(SiH2Cl)Cl": {"spin": "singlet", "reacting_bonds": ["Zn–Si 2.34 Å, order 0.94", "Si–Cl 2.07 Å, order 1.10"], "charges_e": ["Zn +0.43", "Si +0.17"], "dipole_D": 1.93, "symmetry_number": 1}}, "the_parted_bond_in_the_product": "Zn–Cl 3.57 Å, order 0.04", "reaction_enthalpy_at_298_K_kJ_mol": {"ωB97M-V": -220.4, "PW6B95-D3(BJ)": -231.4, "PBE0-D3(BJ)": -242.6, "r²SCAN-D4": -248.3, "CCSD(T)": -214.5, "range": "33.8 kJ/mol, 15% of their mean size", "signs": "agree"}, "of_which_zero_point_kJ_mol": 16.3, "reaction_entropy_at_298_K_J_mol_K": -132.2, "ωB97M-V_reaction_free_energy_at_1_bar_kJ_mol": {"100 °C": -170.7, "200 °C": -157.0, "300 °C": -143.3, "400 °C": -129.6}, "paths": [{"whole_spin": "singlet", "tries": 64, "path": "The lowest found. A lower one may exist.", "stages": [{"no_barrier": "On the potential the free reactants can fall together into the product with no barrier. ωB97X-D3(BJ) single points at 25 places on that approach, from +0 to -259 kJ/mol over those molecules in their lowest spins, show none over 4 kJ/mol, though one between two of them wouldn't show, and that functional and basis tend to bind more than ωB97M-V does."}]}], "rates": {"no_saddle": "The methods enter only by the reaction's free energy, so their agreement says nothing of the rate's error.", "°C": [100, 200, 300, 400], "log10_rate_constant_cm3_per_molecule_and_s": {"hard spheres": [-9.4, -9.3, -9.3, -9.2]}, "ωB97M-V_log10_chance_per_collision": [0.0, 0.0, 0.0, 0.0], "ωB97M-V_limited_at_300_°C_by": "the reactants' meeting, so this is only a ceiling, and the need to line up can make the real rate far lower"}, "doubts": ["A single product has to lose its energy in collisions, so at a reactor's low pressure the rate can be far lower, or the product may fall apart in another way."], "run_times": ["search over shapes, conformers and spins, with the learned potential OrbMol-v2, 3 runs (3 to 6 atoms): 11 to 15 s each on 4 vCPUs (Intel Xeon).", "ωB97X-D3(BJ) relaxations and vibrations, and single points in four functionals, in PySCF, 2 runs (3 atoms): 13 to 63 s each on 4 vCPUs (AMD EPYC, Intel Xeon).", "ωB97X-D3(BJ) relaxations and vibrations, and single points in four functionals, in PySCF (6 atoms): 116 s on 8 vCPUs (Intel Xeon).", "search for a reaction's path, with the learned potential OrbMol-v2 (6 atoms): 106 s on 16 vCPUs (AMD EPYC).", "ωB97X-D3(BJ) single points along a path, in PySCF (6 atoms): 98 s on 8 vCPUs (Intel Xeon).", "ωB97X-D3(BJ) relaxation of a complex, its vibrations, and single points in four functionals, in PySCF (6 atoms): 383 s on 8 vCPUs (Intel Xeon).", "CCSD(T) in a triple-zeta basis, and MP2 in that and a quadruple-zeta one, in PySCF, 2 runs (3 atoms): 7 to 117 s each on 4 vCPUs (AMD EPYC, Intel Xeon).", "CCSD(T) in a triple-zeta basis, and MP2 in that and a quadruple-zeta one, in PySCF (6 atoms): 359 s on 8 vCPUs (Intel Xeon)."]}